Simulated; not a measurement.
{"reaction": "HfCl4 + In(CH3)3 → Hf(CH3)Cl3 + In(CH3)2Cl", "what": "Exchange of ligands in the gas: Cl on Hf changes places with CH3 on the In of In(CH3)3.", "about": "One reaction of two uncharged molecules in the gas. The first is a precursor for atomic layer or chemical vapour deposition, a fragment of one or the product of its earlier exchanges, and the other a co-reactant, etchant, by-product or radical that it may meet. Such reactions run where doses overlap, and are only analogues of those on a surface. The reaction was listed by rule, so the same pair may react faster in another way, and its molecules may never have been made. Each is taken as a monomer, though some, such as BH3 and many of Al's, dimerise. Formulas show which atoms are joined, and no multiple bonds.", "method": {"program": "PySCF 2.15.1, in Gaussian basis sets with density fitting. Elements beyond Kr have scalar-relativistic core potentials, and lighter ones no relativity.", "search": "The learned potential OrbMol-v2 searched each molecule's shapes, conformers and spins. It sought the path from random guesses with the bonds half made, and by drawing the free molecules together, and followed each saddle down on both sides. Isomers of one complex are taken to interconvert freely.", "structures": "The lowest few forms of each molecule and the lowest path's saddles were relaxed in ωB97X-D3(BJ), in def2-TZVP with def2-SVP on C and H. So were that path's intermediates, and the reactants' complex and the deepest one where the potential binds them by over 34 kJ/mol, in one whole spin. That functional also gave the harmonic vibrations (by finite differences), the dipoles, the Mayer bond orders and the Hirshfeld charges, whose free atoms are spherical, spin-restricted Hartree–Fock ones.", "energies": "Single points on those structures in def2-TZVPD, with no counterpoise correction. ωB97M-V is the main method, and each molecule has the spin that is lowest in it. Open shells are unrestricted, and so is a singlet saddle, pair's complex or molecule with a partly filled d shell, where ωB97X-D3(BJ) finds that lower. Those states were tested for stability only in that functional, from which the others start. The d⁰ molecules of Cr, Ru and Os were tested too, unless a doubt says otherwise, but are taken as open shells only where all four functionals prefer that by 8 kJ/mol or more, since exact exchange favours it. Other singlet molecules are restricted and untested. r²SCAN has no exact exchange, and usually puts barriers too low. Spin–orbit coupling is left out, but for the levels of free O, OH and halogen atoms, which are from separate first-order PBE0 runs in our DFT code.", "CCSD(T)": "On restricted Hartree–Fock orbitals with a frozen core, in def2-TZVPP, plus MP2's change on going to def2-QZVPP. It isn't extrapolated to a complete basis. Transition metals' outer s and p shells, and the d shells of Ga to Br and In to I, are correlated in these valence bases with no counterpoise correction, which overbinds their saddles and complexes (by up to 26 kJ/mol, or 39%, in a few tests in MP2).", "thermal_terms": "Ideal gases at 1 bar, of rigid rotors with unscaled harmonic vibrations, each in one conformer. The entropy of modes under about 100 cm⁻¹ is damped by Grimme's formula. All the methods share these terms.", "rates": "Transition-state theory from the free reactants over each saddle, with Eckart's tunnelling. That is in series with their meeting, as hard spheres 5 Å across, and with the products' parting, by detailed balance with such a meeting (or for a single product, with its falling apart at kT/h). They're forward rates, in the limit of high pressure, with any complex in a steady state. An error of 10 kJ/mol changes one eightfold at 300 °C. The shared entropies' error can be tenfold too, and isn't in the spread."}, "known_errors": ["Against measurements on small molecules, ωB97M-V missed three of our five marks. Its reaction enthalpies are off by 7 kJ/mol on average (8%) in 27 cases with no transition metal, which passed, and by 20 (24%) in 14 with one, which missed. Its 16 rates of abstraction are off threefold on average, which passed. Its 12 other rates are off twentyfold, and their changes between like cases by 106%, which missed. The worst are its only two of transition metals: Ti(NMe2)4 with NH3 is ten million times too slow, for no known reason, and Fe(CO)4 with H2, which changes spin, 20,000 times too fast. Its 20 activation energies are off by 7 kJ/mol (42%), which missed. In that order CCSD(T), which lacks that Ti case, is off by 6%, 16%, elevenfold, eightfold and 21%. Four more cases have no calculated rate. Nearly all the rates are of silanes and germanes, and none is of Mo, W, Ru, Rh or Ir, nor of an exchange between centres, a silylation, an addition to an oxo or a transfer of O.", "In 47 random cases with a rate, most of them small, a separate search from other random starts gave one over ten times higher in 1 (2%), by 300,000 times, and over ten times lower in 2.", "DFT refines only the potential's lowest saddle for a stage, unless that fails. "], "molecules": {"HfCl4": {"spin": "singlet", "reacting_bonds": ["Hf–Cl 2.31 Å, order 1.17"], "charges_e": ["Hf +0.66"], "dipole_D": 0.0, "symmetry_number": 12}, "In(CH3)3": {"spin": "singlet", "reacting_bonds": ["In–C 2.15 Å, order 1.03"], "charges_e": ["In +0.60"], "dipole_D": 0.01, "symmetry_number": 6}, "Hf(CH3)Cl3": {"spin": "singlet", "reacting_bonds": ["Hf–C 2.17 Å, order 1.10"], "charges_e": ["Hf +0.68"], "dipole_D": 1.23, "symmetry_number": 3}, "In(CH3)2Cl": {"spin": "singlet", "reacting_bonds": ["In–Cl 2.36 Å, order 0.92"], "charges_e": ["In +0.62"], "dipole_D": 3.84, "symmetry_number": 2}}, "reaction_enthalpy_at_298_K_kJ_mol": {"ωB97M-V": 21.5, "PW6B95-D3(BJ)": 21.2, "PBE0-D3(BJ)": 20.4, "r²SCAN-D4": 19.4, "CCSD(T)": 26.1, "range": "6.7 kJ/mol, 31% of their mean size", "signs": "agree"}, "of_which_zero_point_kJ_mol": -0.3, "reaction_entropy_at_298_K_J_mol_K": 8.3, "ωB97M-V_reaction_free_energy_at_1_bar_kJ_mol": {"100 °C": 18.1, "200 °C": 16.7, "300 °C": 15.3, "400 °C": 13.8}, "paths": [{"whole_spin": "singlet", "tries": 128, "path": "The lowest found. A lower one may exist.", "stages": [{"no_barrier": "On the potential the free reactants can fall together into an intermediate with both the old and the new bonds with no barrier. ωB97X-D3(BJ) single points at 23 places on that approach, from +2 to -82 kJ/mol over those molecules in their lowest spins, show none over 4 kJ/mol, though one between two of them wouldn't show, and that functional and basis tend to bind more than ωB97M-V does."}, {"imaginary_mode_cm-1": "61i", "enthalpy_over_the_free_reactants_at_298_K_kJ_mol": {"ωB97M-V": -27.1, "PW6B95-D3(BJ)": -29.3, "PBE0-D3(BJ)": -22.5, "r²SCAN-D4": -23.0, "range": "6.8 kJ/mol, 27% of their mean size", "signs": "agree"}, "of_which_zero_point_kJ_mol": 5.7, "entropy_at_298_K_J_mol_K": -188.6, "parting": ["Hf–Cl 2.66 Å, order 0.46", "In–C 3.26 Å, order 0.08"], "forming": ["Hf–C 2.22 Å, order 1.03", "In–Cl 2.47 Å, order 0.59"], "charge_on_the_first_reactants_atoms_e": -0.22, "structure_Å": "Hf 0.00 0.00 0.00; Cl -1.62 -2.01 0.63; Cl -1.83 1.32 0.73; Cl 0.40 -1.30 -1.93; Cl 1.40 1.80 -0.54; In -1.82 -1.34 3.00; C 1.12 -0.60 1.82; H 2.15 -0.22 1.68; H 0.76 -0.12 2.75; H 1.18 -1.69 1.98; C -0.52 -2.64 4.05; H 0.28 -2.06 4.55; H -1.09 -3.19 4.82; H -0.07 -3.35 3.35; C -3.49 -0.08 3.28; H -4.08 -0.05 2.35; H -3.15 0.94 3.51; H -4.11 -0.45 4.11"}], "lowest_complexes_found": [{"what": "the products' complex", "enthalpy_over_the_free_reactants_at_298_K_kJ_mol": {"ωB97M-V": -73.8, "PW6B95-D3(BJ)": -71.7, "PBE0-D3(BJ)": -70.9, "r²SCAN-D4": -73.1, "range": "2.9 kJ/mol, 4% of their mean size", "signs": "agree"}, "entropy_at_298_K_J_mol_K": -152.8, "parting": ["Hf–Cl 2.56 Å, order 0.59", "In–C 4.36 Å, order 0.00"], "forming": ["Hf–C 2.17 Å, order 1.15", "In–Cl 2.56 Å, order 0.46"], "other_bonds_between_the_two": ["Cl–In 2.59 Å, order 0.42"], "charge_on_the_first_reactants_atoms_e": -0.15}, {"what": "the reactants' complex", "enthalpy_over_the_free_reactants_at_298_K_kJ_mol": {"ωB97M-V": -33.9, "PW6B95-D3(BJ)": -38.3, "PBE0-D3(BJ)": -31.0, "r²SCAN-D4": -29.6, "range": "8.7 kJ/mol, 26% of their mean size", "signs": "agree"}, "entropy_at_298_K_J_mol_K": -190.7, "parting": ["Hf–Cl 2.51 Å, order 0.68", "In–C 2.21 Å, order 0.77"], "forming": ["Hf–C 2.69 Å, order 0.33", "In–Cl 2.59 Å, order 0.42"], "other_bonds_between_the_two": ["Hf–In 2.92 Å, order 0.15", "Hf–C 2.72 Å, order 0.31"], "charge_on_the_first_reactants_atoms_e": -0.21}]}], "rates": {"°C": [100, 200, 300, 400], "log10_rate_constant_cm3_per_molecule_and_s": {"ωB97M-V": [-12.6, -13.0, -13.3, -13.5], "PW6B95-D3(BJ)": [-12.5, -12.8, -13.1, -13.3], "PBE0-D3(BJ)": [-13.1, -13.5, -13.7, -13.9], "r²SCAN-D4": [-13.1, -13.5, -13.7, -13.8], "range": [0.6, 0.7, 0.6, 0.6]}, "ωB97M-V_log10_chance_per_collision": [-3.0, -3.4, -3.7, -4.0], "ωB97M-V_limited_at_300_°C_by": "a saddle", "ωB97M-V_tunnelling_factor_at_the_highest_saddle": [1.0, 1.0, 1.0, 1.0]}, "doubts": ["Some of these results are doubtful; see the notes after them."], "notes_on_the_results": {"doubts": ["Its highest saddle lies below the free reactants in electronic energy, where transition-state theory overstates the rate."]}, "run_times": ["search over shapes, conformers and spins, with the learned potential OrbMol-v2, 4 runs (5 to 13 atoms): 17 to 24 s each on 4 vCPUs (AMD EPYC, Intel Xeon).", "ωB97X-D3(BJ) relaxations and vibrations, and single points in four functionals, in PySCF, 2 runs (5 to 8 atoms): 173 to 181 s each on 8 vCPUs (AMD EPYC).", "ωB97X-D3(BJ) relaxations and vibrations, and single points in four functionals, in PySCF, 2 runs (10 to 13 atoms): 224 to 356 s each on 4 vCPUs (AMD EPYC).", "search for a reaction's path, with the learned potential OrbMol-v2, 2 runs (18 atoms): 327 to 455 s each on 16 vCPUs (AMD EPYC, Intel Xeon).", "ωB97X-D3(BJ) single points along a path, in PySCF (18 atoms): 419 s on 16 vCPUs (AMD EPYC).", "ωB97X-D3(BJ) saddle search and vibrations, and single points in four functionals, in PySCF (18 atoms): 1,592 s on 16 vCPUs (AMD EPYC).", "ωB97X-D3(BJ) relaxation of a complex, its vibrations, and single points in four functionals, in PySCF, 3 runs (18 atoms): 1,541 to 2,878 s each on 16 vCPUs (AMD EPYC, Intel Xeon).", "CCSD(T) in a triple-zeta basis, and MP2 in that and a quadruple-zeta one, in PySCF, 4 runs (5 to 13 atoms): 256 to 671 s each on 8 vCPUs (AMD EPYC, Intel Xeon)."]}